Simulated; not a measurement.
{"series": "Adsorption of Si2H6 on H-ended Si", "what_changes": "the face", "about": "These values are gathered from the members' own records, and the series may have further members that aren't given here. A pair of members is compared in the methods that have both. The methods disagree on it if two put it in opposite orders, each by more than any stated margin, and it's otherwise too close to tell if one is within that margin. Signs are counted likewise. A percentage is null where the mean size is within the margin. Agreement between methods doesn't show that they're right.", "quantities": [{"quantity": "adsorption energy, in eV", "methods_and_checks": ["Plane-wave PAW DFT, with one adsorbate in a periodic slab's cell. A learned potential proposed the poses, r²SCAN+rVV10 relaxed the best, and the other functionals took its lowest structure, which they relaxed again on metals and left as it was elsewhere, so another form may be lower in them. Each value is for the lowest structure found in which the adsorbate stays whole, counted from the clean slab and the free adsorbate, and is negative for binding. A member that reacted in every start, or in effect in its lowest structure, is missing. Reactions weren't searched for and no barrier was calculated, so a member with no remark on a lower product may be only metastable too. Members can also differ in their cell, as each one's coverage shows, and unlike surfaces in their slab's thickness and in how fully they're ended."], "members": [{"member": "Si(100)-(2×1), with one H on each dimer atom", "note": "0.8 per nm²; no bond to the surface; its class is unchecked against measurements", "r²SCAN+rVV10": -0.34, "rev-vdW-DF2": -0.36, "RPBE-D3": -0.28, "HSE06-D3": -0.53, "ωB97M-V": -0.5}, {"member": "Si(110), with one H on each top Si atom", "note": "0.8 per nm²; no bond to the surface; its class is unchecked against measurements", "r²SCAN+rVV10": -0.22, "rev-vdW-DF2": -0.25, "RPBE-D3": -0.24, "HSE06-D3": -0.34, "ωB97M-V": -0.3}, {"member": "Si(111), with one H on each top Si atom", "note": "0.9 per nm²; no bond to the surface; its class is unchecked against measurements", "r²SCAN+rVV10": -0.19, "rev-vdW-DF2": -0.23, "RPBE-D3": -0.22, "HSE06-D3": -0.33, "ωB97M-V": -0.27}], "agreement": {"margin": 0.05, "all methods": {"on_each_member's_sign": {"agree": 3, "disagree": 0}, "on_each_pair's_order": {"agree": 1, "disagree": 0, "too_close_to_tell": 2}}, "rev-vdW-DF2 against r²SCAN+rVV10": {"on_each_member's_sign": {"agree": 3, "disagree": 0}, "on_each_pair's_order": {"agree": 2, "disagree": 0, "too_close_to_tell": 1}, "mean_difference": -0.03, "mean_absolute_difference_as_percent_of_the_mean_size": 12.0, "mean_absolute_difference_in_changes_between_members_as_percent_of_their_mean_size": 13.3}, "RPBE-D3 against r²SCAN+rVV10": {"on_each_member's_sign": {"agree": 3, "disagree": 0}, "on_each_pair's_order": {"agree": 1, "disagree": 0, "too_close_to_tell": 2}, "mean_difference": 0.00333, "mean_absolute_difference_as_percent_of_the_mean_size": 14.7, "mean_absolute_difference_in_changes_between_members_as_percent_of_their_mean_size": 60.0}, "HSE06-D3 against r²SCAN+rVV10": {"on_each_member's_sign": {"agree": 3, "disagree": 0}, "on_each_pair's_order": {"agree": 2, "disagree": 0, "too_close_to_tell": 1}, "mean_difference": -0.15, "mean_absolute_difference_as_percent_of_the_mean_size": 60.0, "mean_absolute_difference_in_changes_between_members_as_percent_of_their_mean_size": 46.7}, "ωB97M-V against r²SCAN+rVV10": {"on_each_member's_sign": {"agree": 3, "disagree": 0}, "on_each_pair's_order": {"agree": 2, "disagree": 0, "too_close_to_tell": 1}, "mean_difference": -0.107, "mean_absolute_difference_as_percent_of_the_mean_size": 42.7, "mean_absolute_difference_in_changes_between_members_as_percent_of_their_mean_size": 53.3}}}]}